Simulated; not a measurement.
{"material": "I-42m Cu₂CdGeTe₄(001) on P2₁/m HfS₃(001)", "family": "junctions of semiconductors and insulators", "design": {"substrate": "HfS3", "film": "Cu2CdGeTe4", "fit": 1}, "method": "One abrupt interface between two stoichiometric slabs in vacuum, at 0 K, with the film strained to the substrate. Indices are on the axes of each space group's standard setting. Each crystal was relaxed beforehand in r²SCAN+rVV10 in VASP. The learned potential PET-MAD ranked its faces and endings, and with D3 chose the arrangement, and but for magnetic metals and some other magnets set the film's thinning and inner displacements and each slab's far face, which DFT holds as they are. r²SCAN+rVV10 in our DFT code (PAW, 480 eV, dipole correction) relaxed up to 6 Å on each side of the interface, and the same atoms of each slab alone, for up to three pairs of endings. The values are those of the pair with the highest work of separation less the cost of its two cuts, which is the potential's less what the bare slabs gain in DFT. Band edges are those of the unstrained bulk crystals in HSE06, plus any spin–orbit shift from r²SCAN in VASP, lined up by the atoms' potentials in each slab's middle, and followed to the interface along any field there.", "check_against_measurements": {"summary": "The valence offsets were compared with published measurements on 103 pairs, whatever face was measured, and the conduction offsets on 40, many of them derived from measured gaps. They were 0.91 and 0.93 eV off (root mean square). Half of the valence offsets were within 0.38 eV, but 19 missed by over 1 eV, and the worst by 3.9 eV. Sorted afterwards, those with a face that is said to be made neutral by a partly filled plane, or with a warning of a field, did no better than predicting no change, and those with a gap of over 6 eV were about 1.2 eV off. The work and the dipole are unchecked. About a fifth of the library was added after this comparison: most of its magnets, ordered alloys and semimetals, every crystal of over 24 atoms, and those with Pr, Nd or a noble gas.", "properties": {"valence offset": {"bar": "missed, with a mean error in a change of 0.92 eV, against a bar of 0.35 and 1.76 for predicting no change", "least_change_taken_as_resolved": "0.95 eV"}, "conduction offset": {"bar": "missed, with a mean error in a change of 0.70 eV, against a bar of 0.35 and 1.42 for predicting no change", "least_change_taken_as_resolved": "0.95 eV"}}}, "warnings": ["Spin–orbit coupling may close or invert Cu₂CdGeTe₄'s gap, which these edges don't allow for, so they may be out by a few tenths of an eV.", "Nothing tests how far the two crystals would react in time, or whether this interface could be grown. Other faces, endings or oxygen contents can give very different values."], "caution": "Some of these results are doubtful; see the notes after them.", "substrate": {"formula": "HfS3", "space_group": "P2_1/m", "lattice_lengths_A": [5.096, 3.591, 8.996], "face": "(001)", "cells_in_the_ending": 1, "outer_planes_before_relaxing": "S₂, Hf at 1.6 Å, S at 2.5 Å", "on_the_relaxed_bare_face": "each element's outermost atom lies at a depth of 0.0 Å for S and 1.6 Å for Hf", "hse06_gap_eV": 1.94, "r2scan_rvv10_gap_without_spin_orbit_coupling_eV": 1.41, "spin_orbit_coupling_included": true, "bare_ionisation_energy_eV": 6.54, "bare_electron_affinity_eV": 4.6}, "film": {"formula": "Cu2CdGeTe4", "space_group": "I-42m", "lattice_lengths_A": [6.153, 6.153, 11.938], "face": "(001)", "cells_in_the_ending": 1, "outer_planes_before_relaxing": "Cu, Te₂ at 1.3 Å, CdGe at 3.0 Å (the cut goes through a plane of Cu₂, and leaves it partly filled, with Cu)", "on_the_relaxed_bare_face": "each element's outermost atom lies at a depth of 0.0 Å for Te, 0.0 Å for Cu, 1.6 Å for Cd and 1.7 Å for Ge", "note": "The lattice lengths are the unstrained crystal's, and the bare levels the strained film's.", "hse06_gap_eV": 0.53, "r2scan_rvv10_gap_without_spin_orbit_coupling_eV": 0.16, "spin_orbit_coupling_included": true, "bare_ionisation_energy_eV": 4.82, "bare_electron_affinity_eV": 4.29}, "fit": "3 cells of Cu₂CdGeTe₄(001) on 6 of HfS₃(001), with [010] along [1-10], in 109.8 Å² and 240 atoms; the film is strained by +1.3% and −4.6% in the plane and +2.3% along its normal", "values": {"valence_offset_eV": 1.55, "conduction_offset_eV": 0.13, "work_of_separation_J_per_m2": 0.29, "shortest_distance_across_A": 2.34, "interface_dipole_eV": -0.18, "alignment": "between types I and II, as the two conduction edges are nearly level"}, "standard_errors": {"valence_offset_eV": 0.2, "conduction_offset_eV": 0.2, "interface_dipole_eV": 0.2}, "definitions": {"valence_offset_eV": "The film's valence edge less the substrate's.", "conduction_offset_eV": "The film's conduction edge less the substrate's.", "work_of_separation_J_per_m2": "The energy to part the interface into two relaxed slabs, with the film still strained.", "shortest_distance_across_A": "The shortest distance between an atom of the substrate and one of the film.", "interface_dipole_eV": "How far joining raises the film's levels against the substrate's, from where a common vacuum level puts them.", "standard_errors": "Rough allowances for tied endings, a field in a slab, charge in r²SCAN's bands or a semimetal's gap on the k-mesh. They aren't statistical, and leave out the method's own error."}, "search": ["the learned potential PET-MAD, with D3's dispersion, relaxed 32 placings, and has a work of separation of 0.34 J/m² for this one", "HfS₃ ends, before relaxing and in one cell of its face, in S₂, Hf at 1.6 Å, S at 2.5 Å", "Cu₂CdGeTe₄ ends, before relaxing and in one cell of its face, in Cu, Te₂ at 1.3 Å, CdGe at 3.0 Å (the cut goes through a plane of Cu₂, and leaves it partly filled, with Cu)"], "other_endings": [], "bonding": "shortest distance across 2.34 Å (Cu–S, the film's atom first); contacts within 1.17 times their covalent radii and 0.7 Å of both atoms' shortest: Cu–S 1.8 per nm² at 2.34 Å", "structure": {"cell_A": [[3.591, 5.096, 0.0], [-14.364, 10.191, 0.0], [0.0, 0.0, 64.0]], "symbols": "S S Hf S S Hf S S S S Hf S S Hf S S S S Hf S S Hf S S S S Hf S S Hf S S S S Hf S S Hf S S S S Hf S S Hf S S S S Hf S S Hf S S S S Hf S S Hf S S S S Hf S S Hf S S S S Hf S S Hf S S S S Hf S S Hf S S S S Hf S S Hf S S S S Hf S S Hf S S S S Hf S S Hf S S S S Hf S S Hf S S S S Hf S S Hf S S S S Hf S S Hf S S S S Hf S S Hf S S Cu Te Te Cd Ge Te Te Cu Cu Te Te Cd Ge Te Te Cu Cu Te Te Cd Ge Te Te Cu Cu Te Te Cd Ge Te Te Cu Cu Te Te Cd Ge Te Te Cu Cu Te Te Cd Ge Te Te Cu Cu Te Te Cd Ge Te Te Cu Cu Te Te Cd Ge Te Te Cu Cu Te Te Cd Ge Te Te Cu Cu Te Te Cd Ge Te Te Cu Cu Te Te Cd Ge Te Te Cu Cu Te Te Cd Ge Te Te Cu", "substrate_atoms": 144, "positions_from_the_learned_potential_A": [[-13.46, 10.03, 7.69], [-9.88, 12.11, 7.7], [-8.08, 11.07, 9.25], [-11.67, 8.52, 10.15], [-9.88, 11.07, 11.1], [-9.87, 13.61, 12.0], [-8.08, 12.57, 13.54], [-11.67, 9.55, 13.56], [-9.87, 11.22, 16.6], [-9.87, 13.29, 16.62], [-8.08, 12.25, 18.16], [-11.67, 9.7, 19.06], [-9.87, 12.24, 20.01], [-13.47, 9.7, 20.92], [-11.67, 8.65, 22.46], [-8.08, 10.73, 22.48], [-9.87, 12.39, 25.52], [-9.87, 14.47, 25.53], [-11.67, 8.33, 27.08], [-8.08, 10.86, 27.98], [-9.87, 13.43, 28.93], [-9.89, 10.88, 29.82], [-11.67, 9.85, 31.41], [-8.04, 12.0, 31.22], [-6.28, 10.03, 7.69], [-6.29, 7.01, 7.7], [-4.49, 5.97, 9.25], [-4.49, 8.52, 10.15], [-6.29, 5.97, 11.1], [-6.28, 8.52, 12.0], [-4.49, 7.48, 13.54], [-4.49, 9.55, 13.56], [-6.28, 6.12, 16.6], [-6.28, 8.19, 16.62], [-4.49, 7.15, 18.16], [-4.49, 9.7, 19.06], [-6.28, 7.15, 20.01], [-6.28, 9.7, 20.92], [-4.49, 8.65, 22.46], [-4.49, 5.63, 22.48], [-6.28, 7.3, 25.52], [-6.28, 9.37, 25.53], [-4.49, 8.33, 27.08], [-4.48, 5.79, 27.98], [-6.28, 8.32, 28.95], [-6.29, 5.78, 29.79], [-4.5, 9.83, 31.33], [-4.45, 6.69, 31.57], [-9.87, 10.03, 7.69], [-9.88, 7.01, 7.7], [-8.08, 5.97, 9.25], [-8.08, 8.52, 10.15], [-6.29, 11.07, 11.1], [-9.87, 8.52, 12.0], [-8.08, 7.48, 13.54], [-8.08, 9.55, 13.56], [-6.28, 11.22, 16.6], [-9.87, 8.19, 16.62], [-8.08, 7.15, 18.16], [-8.08, 9.7, 19.06], [-9.87, 7.15, 20.01], [-9.87, 9.7, 20.92], [-8.08, 8.65, 22.46], [-4.49, 10.73, 22.48], [-9.87, 7.3, 25.52], [-9.87, 9.37, 25.53], [-8.08, 8.33, 27.08], [-8.08, 5.78, 27.96], [-9.86, 8.33, 28.93], [-6.27, 10.87, 29.79], [-8.11, 9.95, 31.56], [-8.06, 6.82, 31.33], [-6.28, 4.94, 7.69], [-2.7, 7.01, 7.7], [-0.9, 5.97, 9.25], [-4.49, 3.43, 10.15], [-2.69, 5.97, 11.1], [-2.69, 8.52, 12.0], [-0.9, 7.48, 13.54], [-4.49, 4.45, 13.56], [-2.69, 6.12, 16.6], [-2.69, 8.19, 16.62], [-0.9, 7.15, 18.16], [-4.49, 4.6, 19.06], [-2.69, 7.15, 20.01], [-6.28, 4.6, 20.92], [-4.49, 3.56, 22.46], [-0.9, 5.63, 22.48], [-2.69, 7.3, 25.52], [-2.69, 9.37, 25.53], [-4.49, 3.23, 27.08], [-0.89, 5.78, 27.99], [-2.71, 8.32, 28.93], [-2.68, 5.77, 29.82], [-4.52, 4.64, 31.21], [-0.89, 6.79, 31.42], [0.9, 4.94, 7.69], [0.89, 1.92, 7.7], [-11.67, 11.07, 9.25], [-11.67, 13.62, 10.15], [-13.47, 11.07, 11.1], [0.9, 3.42, 12.0], [-11.67, 12.57, 13.54], [2.69, 4.45, 13.56], [-13.47, 11.22, 16.6], [0.9, 3.1, 16.62], [-11.67, 12.25, 18.16], [2.69, 4.6, 19.06], [0.9, 2.05, 20.01], [0.9, 4.6, 20.92], [-11.67, 13.75, 22.46], [-11.67, 10.73, 22.48], [0.9, 2.2, 25.52], [0.9, 4.28, 25.53], [-11.67, 13.42, 27.08], [-11.67, 10.88, 27.99], [0.9, 3.23, 28.93], [-13.47, 10.88, 29.84], [2.7, 4.74, 31.39], [-11.64, 11.93, 31.39], [-2.69, 4.94, 7.69], [-2.7, 1.92, 7.7], [-0.9, 0.88, 9.25], [-0.9, 3.43, 10.15], [0.9, 5.97, 11.1], [-2.69, 3.42, 12.0], [-0.9, 2.38, 13.54], [-0.9, 4.45, 13.56], [0.9, 6.12, 16.6], [-2.69, 3.1, 16.62], [-0.9, 2.05, 18.16], [-0.9, 4.6, 19.06], [-2.69, 2.05, 20.01], [-2.69, 4.6, 20.92], [-0.9, 3.56, 22.46], [2.69, 5.63, 22.48], [-2.69, 2.2, 25.52], [-2.69, 4.28, 25.53], [-0.9, 3.23, 27.08], [-0.9, 0.69, 27.99], [-2.69, 3.23, 28.93], [0.9, 5.77, 29.84], [-0.92, 4.72, 31.39], [-0.9, 1.72, 31.39], [-8.03, 5.75, 56.28], [-1.96, 6.78, 56.3], [-5.7, 6.38, 56.31], [-5.63, 4.04, 54.72], [-6.23, 8.28, 54.58], [-3.45, 4.48, 52.94], [-4.22, 8.69, 52.95], [-3.84, 6.59, 51.56], [-8.03, 5.73, 51.61], [-5.93, 6.04, 50.2], [-1.75, 7.13, 50.2], [-6.23, 8.28, 48.53], [-5.63, 4.04, 48.53], [-4.02, 8.74, 46.85], [-3.65, 4.43, 46.85], [-8.03, 5.74, 45.45], [-3.84, 6.58, 45.5], [-1.74, 6.89, 44.09], [-5.94, 6.28, 44.09], [-5.63, 4.04, 42.42], [-6.23, 8.28, 42.42], [-3.42, 4.5, 40.75], [-4.25, 8.68, 40.75], [-3.84, 6.59, 39.35], [-8.03, 5.73, 39.4], [-5.93, 6.09, 37.99], [-1.75, 7.12, 38.01], [-6.23, 8.29, 36.18], [-5.61, 4.05, 36.36], [-3.97, 9.01, 34.66], [-3.65, 4.32, 34.66], [-3.99, 6.67, 33.87], [-3.24, 2.35, 56.28], [-11.54, 13.57, 56.3], [-0.92, 2.99, 56.31], [-0.84, 0.64, 54.72], [-1.44, 4.88, 54.58], [-13.02, 11.28, 52.94], [0.56, 5.29, 52.95], [0.95, 3.19, 51.56], [-3.24, 2.34, 51.61], [-1.14, 2.64, 50.2], [-11.33, 13.92, 50.2], [-1.44, 4.89, 48.53], [-0.84, 0.64, 48.53], [0.77, 5.35, 46.85], [-13.22, 11.22, 46.85], [-3.24, 2.34, 45.45], [0.95, 3.19, 45.5], [-11.32, 13.68, 44.09], [-1.15, 2.88, 44.09], [-0.84, 0.64, 42.42], [-1.44, 4.89, 42.42], [-13.0, 11.29, 40.75], [0.54, 5.28, 40.75], [0.95, 3.19, 39.35], [-3.24, 2.34, 39.4], [-1.14, 2.67, 38.0], [-11.34, 13.9, 38.0], [-1.45, 4.9, 36.25], [-0.85, 0.64, 36.37], [0.77, 5.62, 34.67], [-13.26, 10.98, 34.66], [0.92, 3.21, 34.54], [-12.82, 9.14, 56.28], [-6.75, 10.18, 56.3], [-10.49, 9.78, 56.31], [-10.42, 7.43, 54.72], [-11.02, 11.67, 54.58], [-8.24, 7.88, 52.94], [-9.01, 12.09, 52.95], [-8.63, 9.98, 51.56], [-12.82, 9.13, 51.61], [-10.72, 9.44, 50.2], [-6.54, 10.53, 50.2], [-11.02, 11.68, 48.53], [-10.42, 7.43, 48.53], [-8.81, 12.14, 46.85], [-8.44, 7.83, 46.85], [-12.82, 9.14, 45.45], [-8.63, 9.98, 45.5], [-6.53, 10.29, 44.09], [-10.73, 9.68, 44.09], [-10.42, 7.43, 42.42], [-11.02, 11.68, 42.42], [-8.21, 7.9, 40.75], [-9.04, 12.07, 40.75], [-8.63, 9.98, 39.35], [-12.82, 9.13, 39.4], [-10.72, 9.46, 38.01], [-6.54, 10.49, 37.99], [-11.03, 11.67, 36.25], [-10.44, 7.43, 36.37], [-8.82, 12.29, 34.67], [-8.5, 7.6, 34.66], [-8.53, 9.94, 33.87]], "relaxed_positions_A": [[-13.46, 10.03, 7.69], [-9.88, 12.11, 7.7], [-8.08, 11.07, 9.25], [-11.67, 8.52, 10.15], [-9.88, 11.07, 11.1], [-9.87, 13.61, 12.0], [-8.08, 12.57, 13.54], [-11.67, 9.55, 13.56], [-9.87, 11.22, 16.6], [-9.87, 13.29, 16.62], [-8.08, 12.25, 18.16], [-11.67, 9.7, 19.06], [-9.87, 12.24, 20.01], [-13.47, 9.7, 20.92], [-11.67, 8.65, 22.46], [-8.08, 10.73, 22.48], [-9.87, 12.39, 25.52], [-9.87, 14.47, 25.53], [-11.67, 8.33, 27.08], [-8.08, 10.86, 27.98], [-9.88, 13.43, 28.93], [-9.88, 10.89, 29.84], [-11.68, 9.86, 31.43], [-8.04, 12.03, 31.22], [-6.28, 10.03, 7.69], [-6.29, 7.01, 7.7], [-4.49, 5.97, 9.25], [-4.49, 8.52, 10.15], [-6.29, 5.97, 11.1], [-6.28, 8.52, 12.0], [-4.49, 7.48, 13.54], [-4.49, 9.55, 13.56], [-6.28, 6.12, 16.6], [-6.28, 8.19, 16.62], [-4.49, 7.15, 18.16], [-4.49, 9.7, 19.06], [-6.28, 7.15, 20.01], [-6.28, 9.7, 20.92], [-4.49, 8.65, 22.46], [-4.49, 5.63, 22.48], [-6.28, 7.3, 25.52], [-6.28, 9.37, 25.53], [-4.49, 8.33, 27.08], [-4.48, 5.79, 27.98], [-6.28, 8.33, 28.95], [-6.29, 5.77, 29.81], [-4.51, 9.83, 31.35], [-4.45, 6.67, 31.6], [-9.87, 10.03, 7.69], [-9.88, 7.01, 7.7], [-8.08, 5.97, 9.25], [-8.08, 8.52, 10.15], [-6.29, 11.07, 11.1], [-9.87, 8.52, 12.0], [-8.08, 7.48, 13.54], [-8.08, 9.55, 13.56], [-6.28, 11.22, 16.6], [-9.87, 8.19, 16.62], [-8.08, 7.15, 18.16], [-8.08, 9.7, 19.06], [-9.87, 7.15, 20.01], [-9.87, 9.7, 20.92], [-8.08, 8.65, 22.46], [-4.49, 10.73, 22.48], [-9.87, 7.3, 25.52], [-9.87, 9.37, 25.53], [-8.08, 8.33, 27.08], [-8.08, 5.78, 27.96], [-9.86, 8.34, 28.94], [-6.27, 10.88, 29.81], [-8.11, 9.97, 31.59], [-8.06, 6.82, 31.34], [-6.28, 4.94, 7.69], [-2.7, 7.01, 7.7], [-0.9, 5.97, 9.25], [-4.49, 3.43, 10.15], [-2.69, 5.97, 11.1], [-2.69, 8.52, 12.0], [-0.9, 7.48, 13.54], [-4.49, 4.45, 13.56], [-2.69, 6.12, 16.6], [-2.69, 8.19, 16.62], [-0.9, 7.15, 18.16], [-4.49, 4.6, 19.06], [-2.69, 7.15, 20.01], [-6.28, 4.6, 20.92], [-4.49, 3.56, 22.46], [-0.9, 5.63, 22.48], [-2.69, 7.3, 25.52], [-2.69, 9.37, 25.53], [-4.49, 3.23, 27.08], [-0.9, 5.78, 27.99], [-2.71, 8.31, 28.94], [-2.69, 5.77, 29.84], [-4.53, 4.62, 31.22], [-0.89, 6.79, 31.43], [0.9, 4.94, 7.69], [0.89, 1.92, 7.7], [-11.67, 11.07, 9.25], [-11.67, 13.62, 10.15], [-13.47, 11.07, 11.1], [0.9, 3.42, 12.0], [-11.67, 12.57, 13.54], [2.69, 4.45, 13.56], [-13.47, 11.22, 16.6], [0.9, 3.1, 16.62], [-11.67, 12.25, 18.16], [2.69, 4.6, 19.06], [0.9, 2.05, 20.01], [0.9, 4.6, 20.92], [-11.67, 13.75, 22.46], [-11.67, 10.73, 22.48], [0.9, 2.2, 25.52], [0.9, 4.28, 25.53], [-11.67, 13.42, 27.08], [-11.67, 10.88, 27.99], [0.9, 3.23, 28.94], [-13.46, 10.88, 29.85], [2.69, 4.74, 31.4], [-11.64, 11.94, 31.4], [-2.69, 4.94, 7.69], [-2.7, 1.92, 7.7], [-0.9, 0.88, 9.25], [-0.9, 3.43, 10.15], [0.9, 5.97, 11.1], [-2.69, 3.42, 12.0], [-0.9, 2.38, 13.54], [-0.9, 4.45, 13.56], [0.9, 6.12, 16.6], [-2.69, 3.1, 16.62], [-0.9, 2.05, 18.16], [-0.9, 4.6, 19.06], [-2.69, 2.05, 20.01], [-2.69, 4.6, 20.92], [-0.9, 3.56, 22.46], [2.69, 5.63, 22.48], [-2.69, 2.2, 25.52], [-2.69, 4.28, 25.53], [-0.9, 3.23, 27.08], [-0.9, 0.68, 27.99], [-2.69, 3.22, 28.93], [0.9, 5.77, 29.85], [-0.92, 4.71, 31.4], [-0.89, 1.72, 31.4], [-8.03, 5.76, 56.3], [-1.97, 6.79, 56.32], [-5.71, 6.4, 56.33], [-5.64, 4.05, 54.74], [-6.24, 8.29, 54.6], [-3.45, 4.49, 52.96], [-4.23, 8.7, 52.97], [-3.84, 6.6, 51.58], [-8.03, 5.75, 51.63], [-5.94, 6.05, 50.22], [-1.75, 7.14, 50.22], [-6.23, 8.29, 48.55], [-5.64, 4.05, 48.55], [-4.03, 8.76, 46.87], [-3.65, 4.44, 46.87], [-8.03, 5.75, 45.47], [-3.84, 6.59, 45.52], [-1.75, 6.9, 44.11], [-5.94, 6.29, 44.11], [-5.63, 4.05, 42.44], [-6.23, 8.29, 42.44], [-3.43, 4.51, 40.76], [-4.25, 8.69, 40.77], [-3.84, 6.6, 39.37], [-8.03, 5.75, 39.41], [-5.93, 6.09, 38.01], [-1.75, 7.13, 38.02], [-6.23, 8.29, 36.23], [-5.6, 4.06, 36.39], [-3.97, 9.01, 34.69], [-3.65, 4.34, 34.66], [-3.98, 6.69, 33.89], [-3.24, 2.36, 56.3], [-11.54, 13.58, 56.32], [-0.92, 3.0, 56.33], [-0.85, 0.65, 54.74], [-1.45, 4.89, 54.6], [-13.03, 11.29, 52.96], [0.56, 5.31, 52.97], [0.94, 3.2, 51.58], [-3.25, 2.35, 51.63], [-1.15, 2.65, 50.22], [-11.33, 13.93, 50.22], [-1.44, 4.9, 48.55], [-0.85, 0.65, 48.55], [0.76, 5.36, 46.87], [-13.23, 11.23, 46.87], [-3.25, 2.35, 45.47], [0.94, 3.2, 45.52], [-11.32, 13.69, 44.11], [-1.16, 2.89, 44.11], [-0.85, 0.65, 42.44], [-1.45, 4.9, 42.44], [-13.0, 11.3, 40.76], [0.54, 5.29, 40.77], [0.94, 3.2, 39.37], [-3.25, 2.35, 39.41], [-1.14, 2.68, 38.02], [-11.34, 13.9, 38.02], [-1.44, 4.91, 36.28], [-0.85, 0.65, 36.4], [0.77, 5.61, 34.68], [-13.26, 10.99, 34.67], [0.93, 3.21, 34.55], [-12.82, 9.15, 56.3], [-6.75, 10.19, 56.32], [-10.49, 9.79, 56.33], [-10.42, 7.44, 54.74], [-11.02, 11.69, 54.6], [-8.24, 7.89, 52.96], [-9.02, 12.1, 52.97], [-8.63, 9.99, 51.58], [-12.82, 9.14, 51.63], [-10.72, 9.45, 50.22], [-6.54, 10.54, 50.22], [-11.02, 11.69, 48.55], [-10.42, 7.44, 48.55], [-8.81, 12.15, 46.87], [-8.44, 7.84, 46.87], [-12.82, 9.15, 45.47], [-8.63, 9.99, 45.52], [-6.53, 10.3, 44.11], [-10.73, 9.69, 44.11], [-10.42, 7.45, 42.44], [-11.02, 11.69, 42.44], [-8.21, 7.91, 40.76], [-9.04, 12.08, 40.77], [-8.63, 9.99, 39.37], [-12.82, 9.14, 39.41], [-10.73, 9.47, 38.03], [-6.55, 10.49, 38.01], [-11.04, 11.67, 36.28], [-10.46, 7.43, 36.4], [-8.83, 12.28, 34.67], [-8.5, 7.6, 34.69], [-8.52, 9.93, 33.89]], "largest_force_eV_per_A": 0.032}, "notes_on_the_results": {"known_limit": "Our DFT code often warns that a k-mesh, which is shifted off Γ, lacks the crystal's symmetry. For 107 bulk crystals with that warning, the HSE06 gaps were within 0.1 eV of VASP's. Its effect on the slabs is untested. ", "warnings": ["Cu₂CdGeTe₄'s bare levels, and so the dipole, are those of its partly filled plane, and may be far from a real surface's. So may the line-up, where the crystals hardly bond.", "In r²SCAN's narrower gaps the two crystals' bands overlap, so charge that passes between them may make the offsets too small.", "The joined cell has rearranged, moving an atom of Cu in Cu₂CdGeTe₄ by 1.2 Å, and another search could end elsewhere.", "Alone, the slab of Cu₂CdGeTe₄ has rearranged, moving an atom of Cu by 1.4 Å. Its bare levels are that slab's, and the work is measured against it."]}, "run_times": ["structure search with the learned potential PET-MAD and D3 (240 atoms): 277 s on 16 vCPUs (AMD EPYC).", "r²SCAN+rVV10 potentials and edges of a bulk crystal in our DFT code, 2 runs (8 atoms): 7 s each on 16 vCPUs (AMD EPYC, Intel Xeon).", "HSE06 band edges of a bulk crystal in our DFT code, 2 runs (8 atoms): 13 to 37 s each on 16 vCPUs (AMD EPYC, Intel Xeon).", "r²SCAN+rVV10 relaxation of a slab in our DFT code (240 atoms): 1,279 s on 60 vCPUs (Intel Xeon).", "r²SCAN+rVV10 single point of a slab in our DFT code (240 atoms): 544 s on 60 vCPUs (Intel Xeon).", "r²SCAN+rVV10 relaxation of a slab in our DFT code, 2 runs (96 to 144 atoms): 304 to 339 s each on 16 vCPUs (AMD EPYC, Intel Xeon).", "r²SCAN+rVV10 single point of a slab in our DFT code, 2 runs (96 to 144 atoms): 144 to 148 s each on 16 vCPUs (AMD EPYC)."]}